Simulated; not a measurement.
{"formula": "SrMgAuGe2", "space_group": "I-4m2", "property": "Bader charges", "method": {"name": "r²SCAN, with Bader's analysis of the density", "program": "our DFT code", "known_error": "In our tests on over 100 crystals, our DFT code's and VASP's mean charges of an element differed by 0.01 e in the median, and by about 0.3 e at most, in perchlorates, where our DFT code's match a calculation with all the electrons."}, "notes": ["A Bader charge is not an oxidation state: in a salt it's usually smaller, and in an alloy it also counts how the atoms share the space.", "Our own script averages the atoms' charges, and gives any maximum of the density on a bond between two like atoms of a non-metal or metalloid to those atoms.", "Electrons between the atoms, as in an electride, count as an atom's unless the density has a maximum there.", "The values leave out spin–orbit coupling."], "values": {"mean_charges_e": {"Sr": 1.39, "Mg": 1.57, "Au": -1.04, "Ge": -0.96}, "mean_basin_volumes_Å3": {"Sr": 19.1, "Mg": 6.6, "Au": 28.6, "Ge": 27.1}}, "structure": {"cell": {"a": 4.389, "c": 11.261}, "sites": [["Sr", "2a", 0, 0, 0], ["Mg", "2c", 0, 0.5, 0.25], ["Au", "2d", 0, 0.5, 0.75], ["Ge", "4e", 0, 0, 0.3893]], "relaxed_in": "r²SCAN", "starting_structure": "a guess, made by putting other elements into a known structure and scaling its cell"}, "ground_state": {"method": "r²SCAN", "program": "our DFT code", "energy_above_hull_meV_per_atom": 18, "magnetic_order": "none"}, "run_times": {"this_property": ["Our DFT code, r²SCAN single point with Bader charges (5 atoms, 864 k-points): 20 s on 4 vCPUs (AMD EPYC)."]}}